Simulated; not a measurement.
{"material": "amorphous Mg₆₄Si₃₆ oxynitride with 8% N", "family": "silicate, aluminate and oxynitride glasses", "design": {"Al": 0, "Mg": 64, "Sr": 0, "La": 0, "Y": 0, "Sc": 0, "Ta": 0, "Ti": 0, "nitrogen": 8}, "nominal_atomic_percent": {"Mg": 27.73, "Si": 15.6, "O": 52.13, "N": 4.53}, "method": "One small cell of this glass, which a learned potential quenched from the melt. r²SCAN in the DFT code relaxed the atoms without spin, in a cell whose volume the potential had set, and HSE06 was run on the result. A gap lies between a cell's highest filled and lowest empty levels at Γ, so tail and defect states count. The formation energy is from the elements' crystals and O₂ and N₂ molecules, with no correction. The quench is many orders of magnitude faster than any real melt's, and the glass has no hydrogen or pores, so a deposited film may be denser or lighter. This composition may crystallise, unmix or lose nitrogen when it is really melted.", "check_against_measurements": "None of these values has been checked against measurements.", "atoms_in_the_cell": {"Mg": 22, "N": 4, "O": 42, "Si": 13}, "shows_crystalline_order": false, "formation_energy_ev_per_atom": -2.725, "r2scan_gap_ev": 3.384, "hse06_gap_ev": 4.305, "relaxation": {"converged": true, "steps": 6, "energy_change_ev": -0.063, "largest_force_left_ev_per_angstrom": 0.028}, "structure_from_the_learned_potential": {"cubic_cell_side_angstrom": 9.887, "positions_angstrom": {"Mg": [[0.991, 0.046, 0.031], [2.87, 6.666, 4.598], [8.173, 5.254, 1.672], [6.411, 9.427, 8.454], [7.702, 6.703, 4.102], [0.269, 2.378, 8.597], [7.376, 8.435, 1.53], [4.69, 9.864, 3.171], [9.419, 4.951, 6.994], [8.874, 0.12, 4.002], [2.734, 2.322, 2.135], [3.672, 8.623, 6.6], [2.808, 6.218, 8.204], [5.513, 3.603, 1.746], [4.66, 1.922, 5.548], [9.243, 8.853, 7.598], [6.519, 3.567, 8.099], [7.76, 3.118, 3.674], [0.531, 7.589, 2.272], [2.514, 4.142, 6.431], [2.484, 5.298, 1.998], [5.478, 6.401, 6.681]], "N": [[4.174, 5.787, 3.251], [4.762, 1.603, 1.869], [7.669, 0.237, 6.974], [8.53, 3.128, 7.568]], "O": [[1.519, 2.593, 6.996], [3.533, 6.497, 6.41], [3.104, 8.097, 8.507], [4.043, 3.886, 5.287], [7.75, 8.523, 4.825], [8.877, 4.774, 3.611], [8.374, 1.841, 4.949], [7.956, 0.382, 2.221], [9.457, 1.4, 0.301], [2.459, 9.156, 1.033], [7.035, 7.902, 9.474], [1.46, 3.767, 2.951], [6.302, 5.535, 8.265], [0.852, 4.769, 5.514], [8.374, 6.897, 7.34], [6.207, 5.729, 5.037], [4.814, 2.459, 9.173], [6.241, 2.484, 6.528], [0.887, 5.888, 8.159], [3.261, 4.339, 8.282], [5.65, 8.113, 2.505], [0.677, 9.298, 3.204], [8.52, 7.13, 2.36], [1.289, 6.254, 3.51], [6.215, 5.576, 1.568], [1.146, 6.222, 0.883], [5.644, 0.292, 4.868], [4.07, 7.053, 0.788], [1.018, 0.357, 5.466], [8.641, 5.778, 9.665], [2.939, 8.58, 4.627], [3.634, 4.04, 1.019], [9.885, 8.17, 9.449], [2.126, 2.276, 9.828], [7.706, 3.041, 1.592], [5.698, 8.391, 6.772], [3.334, 0.708, 6.672], [6.827, 1.078, 9.879], [5.912, 3.581, 3.627], [4.778, 9.603, 9.664], [2.874, 1.037, 3.634], [0.849, 0.332, 7.97]], "Si": [[0.625, 4.787, 3.908], [7.823, 1.95, 6.522], [7.498, 6.561, 8.688], [1.906, 9.753, 4.159], [1.75, 1.029, 6.792], [3.562, 8.48, 0.104], [3.355, 3.283, 9.477], [5.192, 1.217, 0.369], [8.058, 1.519, 1.059], [5.058, 4.757, 4.334], [6.69, 9.32, 5.778], [5.075, 6.64, 2.062], [0.26, 6.563, 9.484]]}}, "structure_relaxed_by_dft": {"cubic_cell_side_angstrom": 9.887, "positions_angstrom": {"Mg": [[1.028, 0.045, 0.024], [2.864, 6.668, 4.59], [8.169, 5.284, 1.665], [6.403, 9.41, 8.446], [7.68, 6.734, 4.098], [0.267, 2.364, 8.588], [7.37, 8.472, 1.546], [4.695, 9.874, 3.179], [9.421, 4.924, 7.011], [8.893, 0.147, 4.036], [2.761, 2.316, 2.17], [3.671, 8.616, 6.593], [2.843, 6.208, 8.233], [5.521, 3.593, 1.739], [4.647, 1.918, 5.546], [9.243, 8.864, 7.626], [6.491, 3.58, 8.104], [7.758, 3.119, 3.665], [0.526, 7.59, 2.271], [2.509, 4.152, 6.426], [2.469, 5.272, 2.011], [5.478, 6.393, 6.669]], "N": [[4.154, 5.791, 3.231], [4.782, 1.584, 1.879], [7.653, 0.259, 6.985], [8.505, 3.134, 7.599]], "O": [[1.519, 2.593, 6.988], [3.523, 6.47, 6.411], [3.078, 8.101, 8.489], [4.032, 3.89, 5.264], [7.75, 8.545, 4.824], [8.865, 4.786, 3.592], [8.366, 1.86, 4.963], [7.977, 0.404, 2.248], [9.462, 1.381, 0.296], [2.472, 9.134, 1.043], [7.062, 7.909, 9.481], [1.453, 3.761, 2.973], [6.31, 5.557, 8.265], [0.827, 4.764, 5.515], [8.386, 6.906, 7.346], [6.192, 5.738, 5.023], [4.868, 2.494, 9.207], [6.222, 2.509, 6.518], [0.911, 5.86, 8.17], [3.282, 4.323, 8.284], [5.645, 8.107, 2.492], [0.682, 9.298, 3.201], [8.51, 7.15, 2.353], [1.276, 6.257, 3.513], [6.213, 5.572, 1.554], [1.145, 6.209, 0.892], [5.636, 0.295, 4.879], [4.091, 7.048, 0.735], [0.998, 0.358, 5.462], [8.647, 5.785, 9.658], [2.929, 8.576, 4.635], [3.612, 4.0, 1.041], [0.023, 8.16, 9.452], [2.151, 2.235, 9.794], [7.699, 3.037, 1.575], [5.701, 8.375, 6.76], [3.328, 0.699, 6.666], [6.839, 1.023, 0.001], [5.918, 3.594, 3.614], [4.755, 9.623, 9.614], [2.873, 1.04, 3.663], [0.85, 0.337, 7.963]], "Si": [[0.606, 4.791, 3.913], [7.8, 1.973, 6.533], [7.511, 6.571, 8.687], [1.903, 9.75, 4.166], [1.748, 1.032, 6.784], [3.56, 8.482, 0.084], [3.363, 3.266, 9.484], [5.206, 1.207, 0.376], [8.065, 1.514, 1.064], [5.054, 4.758, 4.316], [6.688, 9.329, 5.784], [5.07, 6.638, 2.04], [0.273, 6.554, 9.481]]}}, "run_times": ["a learned potential's quench at 7 K/ps in LAMMPS, 4 melts to a run, 4 runs (397 to 399 atoms): 4,860 to 4,903 s each on 4 vCPUs (AMD EPYC).", "a learned potential's quench of 6 small cells in LAMMPS (81 atoms): 296 s on 4 vCPUs (AMD EPYC).", "r²SCAN relaxation, 6 runs (81 to 83 atoms): 15 to 37 s each on 16 vCPUs (AMD EPYC, Intel Xeon).", "r²SCAN single point, 6 runs (81 to 83 atoms): 6 to 10 s each on 16 vCPUs (AMD EPYC, Intel Xeon).", "HSE06 single point, 6 runs (81 to 83 atoms): 14 to 26 s each on 16 vCPUs (AMD EPYC, Intel Xeon)."]}